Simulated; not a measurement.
{"material": "P3₁21 IrGe₄(0001) on Cmcm TlI(010)", "family": "metals on semiconductors and insulators", "design": {"substrate": "TlI", "film": "IrGe4", "fit": 1}, "method": "One abrupt interface between two stoichiometric slabs in vacuum, at 0 K, with the film strained to the substrate. Indices are on the axes of each space group's standard setting. Each crystal was relaxed beforehand in r²SCAN+rVV10 in VASP. The learned potential PET-MAD ranked its faces and endings, and with D3 chose the arrangement, and but for magnetic metals and some other magnets set the film's thinning and inner displacements and each slab's far face, which DFT holds as they are. r²SCAN+rVV10 in our DFT code (PAW, 480 eV, dipole correction) relaxed up to 6 Å on each side of the interface, and the same atoms of each slab alone, for up to three pairs of endings. The values are those of the pair with the highest work of separation less the cost of its two cuts, which is the potential's less what the bare slabs gain in DFT. That pair's bare film is then compared, by its shape, with a table, made once beforehand, of the substrates that this library's calculations relaxed for the same cut of its face. Here the most like of them lies clearly above the lowest in a cell that tiles this one, of those with no more paired anions. So the film is also started from that lowest slab, strained to fit, and relaxed and run in the same way as the search's. It ends 0.11 J/m² lower, so the work of separation, the film's bare levels and the dipole are that film's. Band edges are those of the unstrained bulk crystals in HSE06, plus any spin–orbit shift, lined up by the atoms' potentials in each slab's middle, and followed to the interface along any field there. The spin–orbit shifts of TlI are HSE06's own, on that build. They're how far the whole zone's edges move, against the mean potential, when the coupling is turned on.", "check_against_measurements": {"summary": "The barriers were compared with published measurements on 249 pairs, whatever face was measured and with a pair's two barriers related by its measured gap, and were 0.45 eV off for electrons and 0.53 for holes (root mean square), with the largest misses on wide gaps. Their differences between two substrates under one metal beat predicting none, though for electrons only narrowly without the gaps of over 5 eV, but those between two metals on one substrate didn't: they were 0.44 eV off against 0.38, though 70% of those measured at 0.2 eV or more had the right sign. The works were compared with those of 62 pairs, mostly from liquid drops on ceramics or glass and then raised by 28% (the median by which the solid metals' calculated surface energies exceed their liquids' measured surface tensions), and were 0.76 J/m² too high on average, most of all on nitrides, SiC and diamond, and their differences were worse than predicting none (1.04 against 0.54 J/m²). The dipole is unchecked. Where two metals' barriers were calculated to differ by 0.65 eV or more, the measured difference was typically a third of that, so a ranking of metals is the calculation's, and may not hold in real contacts. The 25 electron barriers that were calculated at 0.6 eV or less, with 1.5 eV or more for holes, were 0.5 eV too low on average. About a fifth of the library was added after this comparison: most of its magnets, ordered alloys and semimetals, every crystal of over 24 atoms, and those with Pr, Nd or a noble gas. Eleven electron barriers with those metals, seven of them Cr's, were then 0.77 eV off, or 0.43 without Cr on BN, which was 2.2 eV too low. Three more were stopped unfinished.", "properties": {"electron barrier": {"bar": "missed, with an error in a change of substrate of 0.63 eV, against a bar of 0.40 and 1.31 for predicting no change", "least_change_taken_as_resolved": "0.65 eV"}, "hole barrier": {"bar": "missed, with an error in a change of substrate of 0.80 eV, against a bar of 0.40 and 1.71 for predicting no change", "least_change_taken_as_resolved": "0.8 eV"}}, "failed": {"a barrier's change between two metals on one substrate": "an error of 0.44 eV, against a bar of 0.40 and 0.38 for predicting no change", "work of separation": "an error in a change of 1.04 J/m², against a bar of 0.45 and 0.54 for predicting no change"}}, "known_limit": "Against measurements of liquid metals on crystals with a gap, this method's works of separation did worse than predicting no change. They are those of ideal, clean faces, and can be many times the measured ones, above all on diamond, SiC and nitrides. Our DFT code often warns that a k-mesh, which is shifted off Γ, lacks the crystal's symmetry. For 107 bulk crystals with that warning, the HSE06 gaps were within 0.1 eV of VASP's. Its effect on the slabs is untested.", "warnings": ["Nothing tests how far the two crystals would react in time, or whether this interface could be grown. Other faces, endings or oxygen contents can give very different values."], "caution": "Some of these results are doubtful; see the notes after them.", "substrate": {"formula": "TlI", "space_group": "Cmcm", "lattice_lengths_A": [4.593, 12.852, 5.215], "face": "(010)", "cells_in_the_ending": 1, "outer_planes_before_relaxing": "Tl, I at 0.4 Å", "on_the_relaxed_bare_face": "each element's outermost atom lies at a depth of 0.0 Å for Tl and 0.3 Å for I", "hse06_gap_eV": 2.14, "r2scan_rvv10_gap_without_spin_orbit_coupling_eV": 2.4, "spin_orbit_coupling_included": true, "bare_ionisation_energy_eV": 5.27, "bare_electron_affinity_eV": 3.13}, "film": {"formula": "IrGe4", "space_group": "P3_121", "lattice_lengths_A": [6.206, 6.206, 7.779], "face": "(0001)", "cells_in_the_ending": 1, "outer_planes_before_relaxing": "Ge, Ir at 0.4 Å, Ge at 0.8 Å, Ge₂ at 1.7 Å", "on_the_relaxed_bare_face": "each element's outermost atom lies at a depth of 0.0 Å for Ge and 0.5 Å for Ir", "note": "The lattice lengths are the unstrained crystal's, and the bare levels the strained film's.", "bare_work_function_eV": 4.46}, "fit": "3 cells of IrGe₄(0001) on 4 of TlI(010), with [01-10] along [001], in 95.8 Å² and 123 atoms; the film is strained by −1.3% and −3.0% in the plane and +1.6% along its normal", "values": {"electron_barrier_eV": 0.83, "hole_barrier_eV": 1.31, "work_of_separation_J_per_m2": 0.44, "shortest_distance_across_A": 2.81, "interface_dipole_eV": null}, "standard_errors": {}, "definitions": {"electron_barrier_eV": "The substrate's conduction edge less the Fermi level.", "hole_barrier_eV": "The Fermi level less the substrate's valence edge.", "work_of_separation_J_per_m2": "The energy to part the interface into two relaxed slabs, with the film still strained.", "shortest_distance_across_A": "The shortest distance between an atom of the substrate and one of the film.", "interface_dipole_eV": "How far joining raises the film's levels against the substrate's, from where a common vacuum level puts them."}, "search": ["the learned potential PET-MAD, with D3's dispersion, relaxed 30 placings of 3 pairs of endings, and has a work of separation of 0.46 J/m² for this one, against its own bare slabs", "TlI ends, before relaxing and in one cell of its face, in Tl, I at 0.4 Å", "IrGe₄ ends, before relaxing and in one cell of its face, in Ge, Ir at 0.4 Å, Ge at 0.8 Å, Ge₂ at 1.7 Å", "IrGe₄ is chiral, and the search may have laid it in either hand"], "other_endings": ["with IrGe₄ ending in Ge, Ge at 0.9 Å, Ir at 1.3 Å, Ge at 1.7 Å (the cut goes through a plane of Ge₂, and leaves it partly filled, with Ge), the search's own cells rank 0.09 J/m² behind in the same DFT, and that pair was taken no further", "with IrGe₄ ending in Ge₂, Ge at 0.9 Å, Ir at 1.3 Å, Ge at 1.7 Å, the search's own cells rank 0.17 J/m² behind in the same DFT, and that pair was taken no further"], "bonding": "shortest distance across 2.81 Å (Ir–Tl, the film's atom first); contacts within 1.17 times their covalent radii and 0.7 Å of both atoms' shortest: Ir–Tl 3.1 per nm² at 2.81–3.09 Å, Ge–I 2.1 per nm² at 2.84–2.85 Å", "structure": {"cell_A": [[0.0, 10.43, 0.0], [-9.185, -5.215, 0.0], [0.0, 0.0, 44.8]], "symbols": "Tl I I Tl Tl I I Tl Tl I I Tl Tl I I Tl Tl I I Tl Tl I I Tl Tl I I Tl Tl I I Tl Tl I I Tl Tl I I Tl Tl I I Tl Tl I I Tl Ge Ge Ge Ir Ge Ge Ge Ge Ir Ge Ge Ge Ge Ir Ge Ge Ge Ge Ir Ge Ge Ge Ge Ir Ge Ge Ge Ge Ir Ge Ge Ge Ge Ir Ge Ge Ge Ge Ir Ge Ge Ge Ge Ir Ge Ge Ge Ge Ir Ge Ge Ge Ge Ir Ge Ge Ge Ge Ir Ge Ge Ge Ge Ir Ge Ge Ge Ge Ir Ge Ge Ge Ge Ir Ge", "substrate_atoms": 48, "positions_from_the_learned_potential_A": [[-2.3, 3.9, 6.81], [-0.01, 1.3, 7.17], [-2.29, 3.92, 10.12], [-9.18, -3.91, 10.49], [-0.0, 3.91, 13.22], [-2.3, 1.3, 13.62], [-4.59, 3.91, 16.55], [-2.3, 1.3, 16.94], [-2.28, 3.83, 19.86], [-0.02, 1.29, 20.17], [-2.16, 3.84, 23.27], [-9.02, -3.96, 23.98], [-2.3, 9.11, 6.81], [-0.01, 6.52, 7.17], [-2.29, -1.3, 10.12], [-9.18, 1.31, 10.49], [-0.0, 9.13, 13.22], [-2.3, 6.52, 13.62], [-4.59, -1.3, 16.55], [-2.3, 6.52, 16.94], [-2.25, -1.26, 19.52], [-9.18, 1.27, 20.06], [-2.33, 8.94, 22.92], [-9.04, 1.45, 23.47], [-6.89, -1.32, 6.81], [-4.6, 6.52, 7.17], [-6.88, -1.3, 10.12], [-4.59, 6.52, 10.49], [-4.59, -1.3, 13.22], [-6.89, -3.91, 13.62], [-9.19, -1.3, 16.55], [-6.89, -3.91, 16.94], [-6.97, -1.35, 19.53], [-4.57, 6.53, 20.14], [-6.9, -1.43, 22.94], [-4.6, 6.46, 23.41], [-6.89, 3.9, 6.81], [-4.6, 1.3, 7.17], [-6.88, 3.92, 10.12], [-4.59, 1.31, 10.49], [-4.59, 3.91, 13.22], [-6.89, 1.3, 13.62], [-9.19, 3.91, 16.55], [-6.89, 1.3, 16.94], [-6.91, 3.92, 19.51], [-4.62, 1.25, 20.01], [-7.0, 4.02, 22.73], [-4.75, 1.52, 23.46], [-4.0, -2.25, 37.96], [-5.97, 5.56, 37.99], [-7.9, -3.34, 37.08], [-8.01, 4.68, 36.39], [-1.07, 0.51, 36.13], [-3.58, 8.2, 35.22], [-0.32, 8.24, 35.27], [-7.28, 5.6, 34.29], [-5.04, 6.6, 33.85], [-1.82, 9.34, 33.51], [-7.4, 3.49, 32.56], [-9.03, -4.22, 32.58], [-6.22, 6.85, 31.66], [-2.18, 8.22, 31.24], [-0.1, 9.58, 30.82], [-4.33, 7.79, 29.91], [-6.1, 4.99, 29.95], [-7.97, -3.27, 28.87], [-8.15, 4.64, 28.57], [-1.15, 0.63, 28.2], [-3.52, 8.34, 27.03], [-0.46, 8.3, 27.26], [-7.05, 5.51, 26.34], [-4.58, 6.28, 26.21], [-1.82, -0.76, 25.61], [-7.06, 2.96, 37.96], [-9.03, 0.35, 37.99], [-1.77, 7.09, 37.08], [-1.89, 4.68, 36.39], [-4.13, 5.72, 36.13], [-6.64, 2.99, 35.22], [-3.39, 3.02, 35.27], [-1.15, 5.6, 34.29], [-8.1, 1.39, 33.85], [-4.88, 4.12, 33.51], [-1.27, 3.49, 32.56], [-2.91, 6.21, 32.58], [-0.1, 6.85, 31.66], [-5.24, 3.01, 31.24], [-3.17, 4.35, 30.9], [-7.39, 2.58, 29.82], [-9.05, -0.19, 29.96], [-1.86, 7.13, 29.03], [-2.02, 4.66, 28.71], [-4.28, 5.64, 28.47], [-6.95, 2.85, 26.88], [-3.46, 3.03, 27.47], [-1.98, 5.74, 26.34], [-8.62, 1.08, 26.28], [-4.9, 3.83, 25.6], [-0.94, 2.96, 37.96], [-2.9, 0.35, 37.99], [-4.84, 1.88, 37.08], [-4.95, -0.54, 36.39], [-7.19, 0.51, 36.13], [-0.51, 2.99, 35.22], [-6.45, -2.19, 35.27], [-4.22, 0.39, 34.29], [-1.98, 1.39, 33.85], [-7.94, -1.09, 33.51], [-4.33, -1.72, 32.56], [-5.97, 1.0, 32.58], [-3.16, 1.63, 31.66], [-8.3, -2.21, 31.24], [-6.22, -0.86, 30.83], [-1.26, 2.58, 29.93], [-2.9, -0.18, 29.88], [-4.9, 1.8, 29.05], [-5.04, -0.63, 28.6], [-7.31, 0.46, 28.26], [-0.51, 3.33, 27.07], [-6.2, -2.42, 27.15], [-4.22, 0.34, 26.3], [-2.0, 1.58, 26.16], [-7.61, -1.0, 25.7]], "relaxed_positions_A": [[-2.3, 3.9, 6.81], [-0.01, 1.3, 7.17], [-2.29, 3.92, 10.12], [-9.18, -3.91, 10.49], [0.0, 3.91, 13.22], [-2.3, 1.3, 13.62], [-4.59, 3.91, 16.55], [-2.3, 1.3, 16.94], [-2.27, 3.88, 19.71], [-0.04, 1.3, 20.14], [-2.19, 4.05, 22.97], [-9.11, -3.81, 24.1], [-2.3, 9.11, 6.81], [-0.01, 6.52, 7.17], [-2.29, -1.3, 10.12], [-9.18, 1.31, 10.49], [0.0, 9.13, 13.22], [-2.3, 6.52, 13.62], [-4.59, -1.3, 16.55], [-2.3, 6.52, 16.94], [-2.23, -1.26, 19.57], [-9.15, 1.29, 20.16], [-2.29, 8.91, 22.97], [-9.01, 1.4, 23.47], [-6.89, -1.32, 6.81], [-4.6, 6.52, 7.17], [-6.88, -1.3, 10.12], [-4.59, 6.52, 10.49], [-4.59, -1.3, 13.22], [-6.89, -3.91, 13.62], [-9.19, -1.3, 16.55], [-6.89, -3.91, 16.94], [-6.94, -1.34, 19.52], [-4.59, 6.54, 20.17], [-6.85, -1.37, 22.86], [-4.61, 6.48, 23.42], [-6.89, 3.9, 6.81], [-4.6, 1.3, 7.17], [-6.88, 3.92, 10.12], [-4.59, 1.31, 10.49], [-4.59, 3.91, 13.22], [-6.89, 1.3, 13.62], [-9.19, 3.91, 16.55], [-6.89, 1.3, 16.94], [-6.92, 3.96, 19.53], [-4.6, 1.26, 19.92], [-6.99, 3.99, 22.72], [-4.54, 1.65, 23.3], [-4.06, -2.29, 37.99], [-6.02, 5.53, 38.01], [-7.95, -3.38, 37.11], [-8.07, 4.64, 36.42], [-1.12, 0.47, 36.16], [-3.63, 8.17, 35.24], [-0.38, 8.2, 35.3], [-7.33, 5.56, 34.32], [-5.09, 6.56, 33.87], [-1.87, 9.3, 33.54], [-7.45, 3.46, 32.59], [-9.08, -4.26, 32.6], [-6.28, 6.81, 31.69], [-2.23, 8.19, 31.27], [-0.16, 9.56, 30.84], [-4.37, 7.75, 29.93], [-6.14, 4.96, 29.97], [-8.02, -3.26, 28.83], [-8.19, 4.63, 28.55], [-1.21, 0.59, 28.24], [-3.54, 8.26, 27.12], [-0.44, 8.19, 27.27], [-7.08, 5.55, 26.28], [-4.63, 6.24, 26.22], [-1.83, -0.78, 25.67], [-7.12, 2.93, 37.99], [-9.08, 0.31, 38.01], [-1.83, 7.06, 37.11], [-1.94, 4.64, 36.42], [-4.18, 5.69, 36.16], [-6.69, 2.95, 35.24], [-3.44, 2.99, 35.3], [-1.21, 5.56, 34.32], [-8.16, 1.35, 33.87], [-4.93, 4.08, 33.54], [-1.33, 3.46, 32.59], [-2.96, 6.17, 32.6], [-0.15, 6.81, 31.69], [-5.29, 2.97, 31.27], [-3.24, 4.32, 30.95], [-7.44, 2.54, 29.83], [-9.12, -0.23, 29.99], [-1.89, 7.11, 29.04], [-2.08, 4.64, 28.78], [-4.32, 5.59, 28.47], [-6.92, 2.92, 26.95], [-3.53, 3.02, 27.59], [-1.78, 5.65, 26.41], [-8.48, 1.05, 26.21], [-4.92, 3.8, 25.59], [-0.99, 2.93, 37.99], [-2.96, 0.31, 38.01], [-4.89, 1.84, 37.11], [-5.01, -0.58, 36.42], [-7.24, 0.47, 36.16], [-0.57, 2.95, 35.24], [-6.5, -2.23, 35.3], [-4.27, 0.35, 34.32], [-2.03, 1.35, 33.87], [-8.0, -1.13, 33.54], [-4.39, -1.76, 32.59], [-6.02, 0.96, 32.6], [-3.22, 1.6, 31.69], [-8.35, -2.24, 31.27], [-6.3, -0.89, 30.86], [-1.3, 2.55, 29.93], [-2.96, -0.23, 29.9], [-4.95, 1.78, 29.11], [-5.14, -0.64, 28.62], [-7.41, 0.4, 28.29], [-0.59, 3.3, 27.12], [-6.26, -2.41, 27.07], [-4.28, 0.24, 26.38], [-2.17, 1.55, 26.22], [-6.63, -0.44, 25.55]], "largest_force_eV_per_A": 0.023}, "notes_on_the_results": {"warnings": ["The joined cell has rearranged, moving an atom of Ge in IrGe₄ by 1.5 Å, and another search could end elsewhere.", "Alone, the slab of IrGe₄ has rearranged, moving an atom of Ge by 1.8 Å. Its bare levels are that slab's, and the work is measured against it.", "The joined cell is the search's own, and wasn't started again from the lower bare film, so it may not be the lowest. A lower one would have a higher work, and could have another line-up and dipole.", "The comparison with measurements had each search's own bare slabs and joined cell, so it doesn't test a work that is found this way.", "The comparison with measurements had no search of the whole zone, and took every spin–orbit shift from r²SCAN, so it doesn't test how the edges of TlI are found here."], "why_null": "Values of interface_dipole_eV that aren't known to be sound are left out."}, "run_times": ["structure search with the learned potential PET-MAD and D3 (123 atoms): 261 s on 16 vCPUs (AMD EPYC).", "r²SCAN+rVV10 potentials and edges of a bulk crystal in our DFT code (4 atoms): 6 s on 16 vCPUs (AMD EPYC).", "HSE06 band edges of a bulk crystal in our DFT code (4 atoms): 13 s on 16 vCPUs (AMD EPYC).", "r²SCAN+rVV10 relaxation of a slab in our DFT code, 7 runs (48 to 123 atoms): 39 to 577 s each on 16 vCPUs (AMD EPYC, Intel Xeon).", "r²SCAN+rVV10 single point of a slab in our DFT code, 3 runs (123 atoms): 231 to 351 s each on 60 vCPUs (AMD EPYC, Intel Xeon).", "r²SCAN+rVV10 single point of a slab in our DFT code, 4 runs (48 to 75 atoms): 51 to 115 s each on 16 vCPUs (AMD EPYC, Intel Xeon).", "r²SCAN+rVV10 relaxation of the film that starts from the table's slab in our DFT code (75 atoms): 88 s on 16 vCPUs (Intel Xeon).", "r²SCAN+rVV10 single point of the film that starts from the table's slab in our DFT code (75 atoms): 130 s on 16 vCPUs (Intel Xeon).", "HSE06 band edges of TlI, at listed points and over the zone, in our DFT code (4 atoms): 14 s on 16 vCPUs (Intel Xeon).", "HSE06 band edges of TlI over the zone, without and with spin–orbit coupling, each started from r²SCAN, in our DFT code (4 atoms): 87 s on 16 vCPUs (Intel Xeon)."]}